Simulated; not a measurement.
{"property": "cleavage", "host": "TiO2", "host_structure": "anatase", "plane": "(1 0 1)", "series": ["The cleavage of anatase TiO2", "The cleavage of anatase crystals on (1 0 1)"], "definition": "The work of separation is the energy to part the crystal at a cut, per unit area, and so is the sum of the two new faces' energies. The rigid one moves the two sides apart with no atom relaxed, and the traction is its slope with the opening. The cut is the one with the lowest relaxed work that was found in the plane's own cell, and the lowest work also counts any wider cell that was searched. Griffith's toughness is the stress intensity at which a sharp mode-I crack on this plane releases the lowest work, by anisotropic elasticity in plane strain. It is given as a range over the directions of the crack's front. It leaves out lattice trapping and plastic flow, so a ductile metal's real toughness is far higher. The z axis is the plane's normal, so a slab's upper face is (1 0 1).", "method": "r²SCAN in VASP 6.6.1 (a patched build), on 30 atoms that are 17.6 Å thick, in a cell of 3.78 × 5.49 Å at 70°, with about 12.5 Å of vacuum once they're apart. The learned potential PET-MAD ranked 19 cuts of the plane's own cell, and searched the lowest for other forms, in 68 relaxations from shakes and bursts of heat. It searched 2 doubled cells likewise, for reconstructions and stepped cuts, in 2136 more. r²SCAN then relaxed the starts that are listed, and every value and structure here is DFT's. No atom was added or removed, and a reconstruction of a longer period would be missed. Forms in which N or O pairs as in a molecule were left out, where there was any other. Proposed forms in which a layer peels off were left out, since in a metastable crystal they begin another phase. So were clean faces on which the search's heat or hard shakes had put an atom on another element's site, or sunk one metal below another, which takes diffusion. The slab's middle, with 6 of its atoms, was held as in the crystal. The rest was relaxed on 12 k-points, and the energy is on 27 k-points, with Gaussian smearing of 0.07 eV and, where its faces differ, a dipole correction. A relaxation had that only if the slab has a gap and its two vacuum levels differ by over 1 eV. The closed cell has the same points in the plane, and its cut was opened by lengthening its third vector. All values are from plane waves to 600 eV and the PAW datasets Ti_sv_GW and O_GW_new. Stresses were corrected for the basis's Pulay stress. Moments, parallel on each face, were tried on the atoms that lose bonds, in the rigid cut and in any low slab with a gap under 0.6 eV. A magnetic state is given if it's over 4 meV lower, so where moments are just setting in, a traction can be too high by a few per cent of the peak. PBEsol and r²SCAN+rVV10 repeated the key energies, and the traction at r²SCAN's peak, as single points on its structures, strained to their own lattices, but for r²SCAN+rVV10, which is on r²SCAN's. HSE06 repeated the relaxed work on the unstrained structures and 12 k-points, with r²SCAN's change to the finer mesh added. The other functionals had the starting moments of r²SCAN's magnetic states, and tried no others. Bader's charges are from critic2. Neighbours are listed out to 2.36 Å, or to 1.22 times the nearest one's distance if that is more, and gaps are those on the k-mesh. There is no spin–orbit coupling, zero-point motion or temperature.", "known_errors": "On the cases calculated so far, the main method missed its check against published measurements, most of them taken from abstracts or at second hand: Griffith's toughness was off by 31% (0.18 MPa√m) at the median of 37 measured planes of brittle crystals, and too low in 25, and the order was right in 92% of the pairs whose measurements differ by over 30%. The plane of lowest toughness was one that is seen to cleave most readily in 36 of 47 crystals. In a sample of planes, a finer k-mesh or a thicker slab moved the work by under 1%, but by 3% where a face reconstructs deeply. Single points in a second code, our DFT code, on the same structures gave most works within 2%, and all within about 4%. With dispersion a slab still attracts its images: twice the vacuum raised such functionals' works by up to 0.013 J/m², which is 3% of a layered crystal's. A harder search of the wider cells was then added wherever a wider form competes, except in metallic elements, but such a plane may have a still lower one. The traction is that of the cut of the lowest rigid work, and on the learned potential another cut's peak is over 10% lower in 4% of planes.", "doubts": ["Some of these results are doubtful; see the notes after them."], "rigid_work_of_separation_J_per_m2": {"r2SCAN": 2.82, "PBEsol": 2.59, "r2SCAN+rVV10": 3.17}, "relaxed_work_of_separation_J_per_m2": {"r2SCAN": 1.393, "PBEsol": 1.223, "r2SCAN+rVV10": 1.749, "HSE06": 1.237}, "agreement_on_the_lowest_work": "The methods span 0.526 J/m², or 38% of their mean size.", "peak_traction_GPa": {"r2SCAN": 24.9, "PBEsol": 24.0, "r2SCAN+rVV10": 26.2}, "agreement_on_the_traction": "The methods span 2.2 GPa, or 9% of their mean size.", "opening_at_the_peak_r2SCAN_ang": 0.38, "Griffith_toughness_r2SCAN_MPa_sqrt_m": [0.52, 0.56], "stiffness_along_the_normal_r2SCAN_GPa": 335, "cut": {"bonds_broken_in_the_cell": "2 Ti–O of 1.93 Å", "outermost_atoms": "1 O on both faces", "gap_between_its_atomic_planes_ang": 1.18, "bonds_broken_per_nm2": 10.3, "rigid_work_per_broken_bond_r2SCAN_eV": 1.71}, "perfect_crystal_r2SCAN": {"space_group": "I4_1/amd (141)", "conventional_cell_to_which_the_indices_refer": {"a_ang": 3.777, "c_ang": 9.583}, "gap_eV": 2.56, "atoms": [{"element": "O", "neighbours_ang": "2 Ti at 1.933, 1 Ti at 1.986", "bader_charge_e": -1.18}, {"element": "Ti", "neighbours_ang": "4 O at 1.933, 2 O at 1.986", "bader_charge_e": 2.36}]}, "rigid_opening_r2SCAN": {"columns": ["opening_ang", "energy_J_per_m2", "traction_GPa", "gap_eV"], "rows": ["0 | 0.0 | -0.13 | 2.59", "0.15 | 0.158 | 18.1 | 2.56", "0.3 | 0.487 | 24.3 | 2.51", "0.38 | 0.686 | 24.9 | 2.49", "0.45 | 0.86 | 24.5 | 2.46", "0.6 | 1.214 | 22.1 | 2.42", "0.8 | 1.615 | 17.7 | 2.37", "1.05 | 1.992 | 12.5 | 2.33", "1.4 | 2.336 | 7.24 | 2.31", "1.9 | 2.595 | 3.29 | 2.29", "2.6 | 2.743 | 1.13 | 2.28", "3.6 | 2.807 | 0.23 | 2.27", "apart | 2.824 | – | 2.27"]}, "starts_on_the_coarser_mesh_r2SCAN": [{"start": "the rigid cut", "work_J_per_m2": 1.39, "ended": "as the one given"}, {"start": "a shake of the best", "work_J_per_m2": 1.39}], "relaxed_slab_r2SCAN": {"slab_gap_eV": 2.66, "ionisation_energy_of_the_highest_filled_level_which_may_be_a_surface_state_eV": 7.64, "outermost_atoms_of_either_face": [{"element": "O", "depth_ang": 0.0, "moved_outwards_ang": -0.02, "moved_sideways_ang": 0.23, "neighbours_ang": "1 Ti at 1.817, 1 Ti at 1.848", "bader_charge_e": -1.04}, {"element": "O", "depth_ang": 0.64, "moved_outwards_ang": 0.21, "moved_sideways_ang": 0.14, "neighbours_ang": "2 Ti at 1.971, 1 Ti at 1.993", "bader_charge_e": -1.22}, {"element": "Ti", "depth_ang": 0.85, "moved_outwards_ang": -0.14, "moved_sideways_ang": 0.01, "neighbours_ang": "1 O at 1.774, 1 O at 1.817, 2 O at 1.971, 1 O at 2.045", "bader_charge_e": 2.28}, {"element": "O", "depth_ang": 1.4, "moved_outwards_ang": 0.04, "moved_sideways_ang": 0.12, "neighbours_ang": "2 Ti at 1.928, 1 Ti at 2.045", "bader_charge_e": -1.2}, {"element": "Ti", "depth_ang": 1.42, "moved_outwards_ang": 0.17, "moved_sideways_ang": 0.12, "neighbours_ang": "1 O at 1.848, 2 O at 1.928, 1 O at 1.993, 2 O at 2.085", "bader_charge_e": 2.33}], "structure": {"cell_ang": [[3.777, 0.0, 0.0], [1.889, 5.15, 0.0], [0.0, 0.0, 28.9]], "atoms_ang": ["O 0.000 -7.302 6.272", "Ti 0.000 1.392 7.122", "O -1.889 0.869 6.914", "O 0.000 -0.578 7.669", "Ti -1.889 -0.966 7.690", "O -1.889 -2.829 8.633", "O 0.000 -5.743 9.739", "Ti 0.000 2.801 10.553", "O -1.889 2.381 10.655", "O 0.000 0.897 11.214", "Ti -1.889 0.529 11.327", "O -1.889 -1.317 12.108", "O 0.000 -4.297 13.278", "Ti 0.000 4.155 14.006", "O -1.889 3.774 14.157", "O 0.000 2.308 14.734", "Ti -1.889 1.927 14.885", "O -1.889 0.079 15.613", "O 0.000 -2.901 16.783", "Ti 0.000 5.553 17.564", "O -1.889 5.185 17.677", "O 0.000 3.701 18.236", "Ti -1.889 3.281 18.338", "O -1.889 1.525 19.152", "O 0.000 -1.390 20.258", "Ti 0.000 7.048 21.201", "O -1.889 6.660 21.222", "O 0.000 5.213 21.977", "Ti -1.889 4.690 21.769", "O -1.889 3.083 22.619"]}}, "notes_on_the_results": {"doubts": ["The clean slab's relaxation reaches its held middle, whose bonds changed by up to 2.3% and whose forces reach 0.7 eV/Å. So a thicker slab may give a lower work."]}, "run_times": ["r²SCAN relaxation of the crystal, in VASP (6 atoms): 367 s on 16 vCPUs (AMD EPYC).", "a search of cuts and their faces on the learned potential PET-MAD (30 atoms): 181 s on 16 vCPUs (AMD EPYC).", "r²SCAN relaxation of a slab, in VASP (30 atoms): 1,810 s on 16 vCPUs (AMD EPYC).", "r²SCAN relaxation of a slab, from a shake, in VASP (30 atoms): 2,702 s on 16 vCPUs (AMD EPYC).", "r²SCAN single point of the closed cell, in VASP, 2 runs (30 atoms): 167 to 200 s each on 16 vCPUs (AMD EPYC, Intel Xeon).", "r²SCAN single point of a slab, in VASP, 3 runs (30 atoms): 315 to 1,096 s each on 16 vCPUs (AMD EPYC, Intel Xeon).", "r²SCAN single point of a partly opened cut, in VASP, 11 runs (30 atoms): 195 to 498 s each on 16 vCPUs (AMD EPYC, Intel Xeon).", "PBEsol relaxation of the crystal, in VASP (6 atoms): 35 s on 16 vCPUs (Intel Xeon).", "PBEsol single point of the closed cell, in VASP (30 atoms): 193 s on 16 vCPUs (AMD EPYC).", "PBEsol single point of a slab, in VASP, 2 runs (30 atoms): 494 to 723 s each on 16 vCPUs (AMD EPYC).", "PBEsol single point of a partly opened cut, in VASP (30 atoms): 174 s on 16 vCPUs (AMD EPYC).", "r²SCAN+rVV10 single point of the closed cell, in VASP (30 atoms): 245 s on 16 vCPUs (AMD EPYC).", "r²SCAN+rVV10 single point of a slab, in VASP, 2 runs (30 atoms): 598 to 615 s each on 16 vCPUs (AMD EPYC).", "r²SCAN+rVV10 single point of a partly opened cut, in VASP (30 atoms): 504 s on 16 vCPUs (AMD EPYC).", "HSE06 single point of the closed cell, in VASP (30 atoms): 7,190 s on 32 vCPUs (AMD EPYC).", "HSE06 single point of a slab, in VASP (30 atoms): 7,484 s on 32 vCPUs (AMD EPYC).", "a search of faces in a wider cell on the learned potential PET-MAD, 4 runs (60 atoms): 1,774 to 6,309 s each on 16 vCPUs (AMD EPYC).", "r²SCAN phonons and stiffness of the unstrained crystal, in VASP (24 atoms): 643 s on 32 vCPUs (AMD EPYC)."]}